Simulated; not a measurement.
{"formula": "ZrV4S8", "space_group": "P6_3/mmc", "property": "effective masses", "method": {"name": "r²SCAN without spin–orbit coupling or phonons, as the bare bands' conductivity masses, averaged over each edge's carriers at 300 K", "program": "The DFT code and BoltzTraP2 26.3.1"}, "notes": ["A carrier's mass is the harmonic mean over directions.", "The distance to the next band is the least at one k-point, among the states within 0.1 eV of the edge.", "The masses are averaged over magnetic domains.", "The moments are held in their order, which a real crystal may have lost at 300 K. Another order, even of nearly the same energy, can halve or double a heavy mass.", "The remaining notes are on the crystal's structure and ground state.", "A non-collinear magnetic order, of which none was calculated, may be lower.", "r²SCAN can choose the wrong magnetic order, or give one to a crystal that really has none."], "caution": "Some of these results are doubtful; see the notes after them.", "values": {"electron_mass_mₑ": 3.3, "electron_masses_by_direction_mₑ": {"in the ab plane": 3.3, "along c": 3.4}, "electron_density_of_states_mass_mₑ": 5.1, "effective_density_of_conduction_states_at_300_K_per_cm3": 2.9e+20, "distance_to_the_next_conduction_band_of_its_spin_eV": 0.0, "hole_mass_mₑ": 2.5, "hole_masses_by_direction_mₑ": {"in the ab plane": 2.1, "along c": 4.0}, "hole_density_of_states_mass_mₑ": 2.5, "effective_density_of_valence_states_at_300_K_per_cm3": 1e+20, "distance_to_the_next_valence_band_of_its_spin_eV": 0.0}, "structure": {"cell": {"a": 6.509, "c": 12.609}, "sites": [["Zr", "2a", 0, 0, 0], ["V", "2b", 0, 0, 0.25], ["V", "6h", 0.4919, 0.9838, 0.25], ["S", "4f", "1/3", "2/3", 0.131], ["S", "12k", 0.1686, 0.3372, 0.6345]], "relaxed_in": "r²SCAN", "starting_structure": "a guess, made by putting other elements into a known structure and scaling its cell"}, "ground_state": {"method": "r²SCAN", "program": "dft", "energy_above_hull_meV_per_atom": 106, "magnetic_order": "antiferromagnetic"}, "notes_on_the_results": {"notes": ["Two bands of one spin meet at the conduction bottom, to within 5 meV.", "The gap of these bands, 0.28 eV, is well under HSE06's, 1.07, but HSE06 can overstate the gaps of such compounds, so either may be the nearer.", "The real crystal may be a metal, without these band edges.", "The magnetic cell is twice as large as the crystal's primitive cell. That folds the bands, so the next band can be the same one, brought from another wavevector.", "The remaining notes are on the crystal's structure and ground state.", "In its magnetic order, a distortion shifts atoms by up to 0.01 Å, which is averaged out in the structure that is given.", "Calculated moments can open a gap as narrow as this crystal's in one that is really a metal, as r²SCAN's do in TaSe₂, though a real gap may also be wider."], "on_the_method": {"known_error": "We have no test on magnets or on bands as narrow as its electrons', whose masses depend strongly on the functional, and whose real carriers often hop as small polarons."}}, "run_times": {"this_property": ["r²SCAN single point with band energies, 9 runs (52 atoms, 128 k-points, spin-polarised): from 2.6 min (bands at 1 k-point) to 12 min (bands at 160 k-points) on 16 vCPUs (AMD EPYC), summing to 69 min.", "BoltzTraP2, band interpolation and Boltzmann transport (52 atoms, 34 bands, 404 irreducible k-points): 10 s on 4 vCPUs (Intel Xeon).", "Together these used 18 vCPU-hours."]}}